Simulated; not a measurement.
{"formula": "SrLuSi4N7", "space_group": "P6_3mc", "property": "effective masses", "method": {"name": "r²SCAN without spin–orbit coupling or phonons, as the bare bands' conductivity masses, averaged over each edge's carriers at 300 K", "program": "The DFT code and BoltzTraP2 26.3.1", "known_error": "In our tests against HSE06 with spin–orbit coupling, r²SCAN's mean masses were 8% off for the electrons of 12 semiconductors and 13% off for the holes of nine, which were mostly too light."}, "notes": ["A carrier's mass is the harmonic mean over directions.", "The distance to the next band is the least at one k-point, among the states within 0.1 eV of the edge.", "The remaining notes are on the crystal's structure and ground state.", "The gap in r²SCAN is typically 20 to 30% too narrow, by our tests."], "structure": {"cell": {"a": 5.975, "c": 9.732}, "sites": [["Sr", "2b", "1/3", "2/3", 0], ["Lu", "2b", "1/3", "2/3", 0.3711], ["Si", "2a", 0, 0, 0.4468], ["Si", "6c", 0.1737, 0.8263, 0.6808], ["N", "2a", 0, 0, 0.2556], ["N", "6c", 0.1544, 0.8456, 0.5064], ["N", "6c", 0.4896, 0.5104, 0.7346]], "relaxed_in": "r²SCAN", "starting_structure": "a guess, made by putting other elements into another crystal's structure, and relaxing or resizing it with learned potentials"}, "values": {"electron_mass_mₑ": 0.51, "electron_masses_by_direction_mₑ": {"in the ab plane": 0.48, "along c": 0.61}, "electron_density_of_states_mass_mₑ": 0.59, "effective_density_of_conduction_states_at_300_K_per_cm3": 1.1e+19, "conduction_bottom_at": "Γ", "distance_to_the_next_conduction_band_eV": 0.04, "hole_mass_mₑ": 1.9, "hole_masses_by_direction_mₑ": {"in the ab plane": 6.2, "along c": 0.8}, "hole_density_of_states_mass_mₑ": 5.1, "effective_density_of_valence_states_at_300_K_per_cm3": 2.9e+20, "valence_top_at": "M", "distance_to_the_next_valence_band_eV": 0.32}, "ground_state": {"method": "r²SCAN", "program": "dft", "energy_above_hull_meV_per_atom": 0, "magnetic_order": "none"}, "run_times": {"this_property": ["r²SCAN single point with band energies, 5 runs (26 atoms, 48 k-points): from 9 s (bands at 24 k-points) to 62 s (bands at 320 k-points) on 16 vCPUs (AMD EPYC), summing to 2.7 min.", "BoltzTraP2, band interpolation and Boltzmann transport (26 atoms, 6 bands, 333 irreducible k-points): 4 s on 4 vCPUs (Intel Xeon).", "Together these used 43 vCPU-minutes."]}}